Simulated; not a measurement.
{"title": "Ordered monolayers of R–PO(OH)₂ (R = dodecyl) on bare Ir(111)", "method": "Plane-wave PAW DFT in VASP 6.6.1, at 0 K with no vibrations. rev-vdW-DF2 relaxed the structures, and r²SCAN+rVV10, optB88-vdW and BEEF-vdW are single points on those. The three vdW-DFs use VASP's recommended PAW datasets at 500 eV, and r²SCAN+rVV10 harder ones at 600 eV. The single points have real-space projectors, a dipole correction and on a metal a finer mesh of k-points than the relaxations. Smearing is Gaussian, of 0.15 eV on a metal and otherwise 0.03, and energies are extrapolated to none. At each density, rigid molecules with extended chains were packed from random starts, the learned potential PET-MAD-S with D3 relaxed and varied the best of those, and DFT relaxed the lowest few. The free molecule is the lowest of up to four conformers, with its chain extended. A second search on the potential began from the lowest arrangements of the heads and their protons that it had found with ethyl tails.", "known_errors": "This kind of calculation missed our marks against measured monolayers, each of which was compared at its measured density, or else at the one with the lowest energy per molecule. For 33 layers the change of work function was off by 0.5 to 0.6 eV (69 to 87%, by the functional), mostly too negative, which is about as poor as guessing one value. Only 8 of those were measured from a clean face, and there rev-vdW-DF2 was off by 0.4 eV (56%). The tilts of 22 were off by 23° (109%), mostly too large. The thicknesses of 13 were off by 18%, and the densities of 18 by 19%, both mostly too small. The energies are unchecked. A second, harder search of 55 random layers found a packing over 0.1 eV lower for 3 of them, by up to 0.3 eV (16%). It moved their changes of work function, which depend strongly on the packing, by about 0.14 eV (12%) on average, and by up to 1.6 eV. Finer k-points moved 16 layers' energies by at most 0.02 eV (0.3% on average). The layer is a perfect crystal with at most three molecules in its cell, on a flat face. So small a cell can space the heads unevenly, which overstates a layer's crowding. A real layer has disordered chains, domains and pinholes, and may rebuild the face, as thiolates do on Cu, Ag and Au by binding adatoms. The search started from the stated form of the head, with acidic protons free to move, so another form may be lower. No barrier to forming the layer, or to its falling apart, was calculated. The energies leave out the entropy that a gas loses on binding, and any solvent, so they don't by themselves say which density forms. ", "face": {"name": "bare Ir(111)", "made": "The slab was cut from the bulk crystal, with 4 atomic layers. The lowest 2 are held at the bulk's places. It keeps the lattice constants of r²SCAN+rVV10, and was relaxed again in each layer's own cell."}, "molecule": {"formula": "C₁₂H₂₇O₃P", "smiles": "OP(=O)(O)CCCCCCCCCCCC", "R": "dodecyl"}, "equation": "R–PO(OH)₂ → RPO₃H* + ½ H₂", "notation": "* marks what is on the face, and a negative energy is downhill from the clean face and the gas. A tilt is from the face's normal, and the thickness runs from the clean face's highest atom to each molecule's highest, both other than H, and is averaged over the cell's molecules. The change of work function is that of the vacuum level over the face, against that under the slab.", "layers": [{"molecules_per_nm²": 5.24, "area_per_molecule_Å²": 19.1, "molecules_in_the_cell": 1, "k_points": "10×10", "energy_of_the_equation_per_molecule_eV": {"rev-vdW-DF2": -2.12, "r²SCAN+rVV10": -2.35, "optB88-vdW": -2.61, "BEEF-vdW": -1.4}, "energy_per_area_in_rev-vdW-DF2_eV_per_nm²": -11.1, "work_function_of_the_clean_slab_eV": {"rev-vdW-DF2": 5.79, "r²SCAN+rVV10": 5.64, "optB88-vdW": 5.77, "BEEF-vdW": 5.72}, "tilt_of_each_tail_degrees": [15], "thickness_Å": 17.9, "gauche_bonds_within_the_cell's_tails": 0, "each_molecule's_bonds_to_the_face_Å": ["O–Ir 2.15, O–Ir 2.16"], "packings_relaxed_with_the_potential": 222, "DFT's_other_packings_above_it_eV_per_molecule": [0.01, 0.01, 0.07]}, {"molecules_per_nm²": 4.49, "area_per_molecule_Å²": 22.3, "molecules_in_the_cell": 2, "k_points": "5×9", "energy_of_the_equation_per_molecule_eV": {"rev-vdW-DF2": -2.16, "r²SCAN+rVV10": -2.46, "optB88-vdW": -2.65, "BEEF-vdW": -1.3}, "energy_per_area_in_rev-vdW-DF2_eV_per_nm²": -9.7, "work_function_of_the_clean_slab_eV": {"rev-vdW-DF2": 5.78, "r²SCAN+rVV10": 5.64, "optB88-vdW": 5.77, "BEEF-vdW": 5.72}, "tilt_of_each_tail_degrees": [42, 40], "thickness_Å": 14.7, "gauche_bonds_within_the_cell's_tails": 0, "each_molecule's_bonds_to_the_face_Å": ["O–Ir 2.14, O–Ir 2.15", "O–Ir 2.20, O–Ir 2.25"], "packings_relaxed_with_the_potential": 236, "DFT's_other_packings_above_it_eV_per_molecule": [0.01, 0.03, 0.04]}, {"molecules_per_nm²": 3.93, "area_per_molecule_Å²": 25.5, "molecules_in_the_cell": 1, "k_points": "8×9", "energy_of_the_equation_per_molecule_eV": {"rev-vdW-DF2": -2.25, "r²SCAN+rVV10": -2.49, "optB88-vdW": -2.74, "BEEF-vdW": -1.48}, "energy_per_area_in_rev-vdW-DF2_eV_per_nm²": -8.8, "work_function_of_the_clean_slab_eV": {"rev-vdW-DF2": 5.78, "r²SCAN+rVV10": 5.63, "optB88-vdW": 5.77, "BEEF-vdW": 5.71}, "tilt_of_each_tail_degrees": [48], "thickness_Å": 13.3, "gauche_bonds_within_the_cell's_tails": 0, "each_molecule's_bonds_to_the_face_Å": ["O–Ir 2.14, O–Ir 2.18"], "packings_relaxed_with_the_potential": 236, "DFT's_other_packings_above_it_eV_per_molecule": [0.01, 0.12, 0.13]}], "between_the_densities": {"molecules_per_nm²_with_the_lowest_energy_per_molecule": {"rev-vdW-DF2": 3.93, "r²SCAN+rVV10": 3.93, "optB88-vdW": 3.93, "BEEF-vdW": 3.93}, "one_density_is_within_0.05_eV_of_the_lowest_in_every_method": true, "energy_of_each_added_molecule_eV": {"from 3.93 to 4.49 per nm²": {"rev-vdW-DF2": -1.6, "r²SCAN+rVV10": -2.2, "optB88-vdW": -2.0, "BEEF-vdW": -0.1}, "from 4.49 to 5.24 per nm²": {"rev-vdW-DF2": -1.9, "r²SCAN+rVV10": -1.7, "optB88-vdW": -2.3, "BEEF-vdW": -2.0}}, "note": "An added molecule's energy is a small difference between two layers, which magnifies their errors several times."}, "structure_of_one_layer": {"molecules_per_nm²": 4.49, "cell_Å": [[-9.488, -2.348, 0.0], [0.0, -4.695, 0.0], [0.0, 0.0, 42.0]], "atoms_Å": ["Ir -2.71 -3.13 1.00 held", "Ir -1.36 -3.91 3.21 held", "Ir -0.00 -4.70 5.41", "Ir -8.15 -3.13 7.59", "Ir 0.00 -3.13 1.00 held", "Ir -8.13 -6.26 3.21 held", "Ir -6.77 -2.35 5.43", "Ir -5.43 -3.13 7.68", "Ir -1.36 -0.78 1.00 held", "Ir 0.00 -1.57 3.21 held", "Ir -8.13 -4.70 5.41", "Ir -6.80 -5.48 7.67", "Ir -6.78 -5.48 1.00 held", "Ir -5.42 -1.57 3.21 held", "Ir -4.07 -2.35 5.45", "Ir -2.70 -3.12 7.62", "Ir -8.13 -3.13 1.00 held", "Ir -6.78 -3.91 3.21 held", "Ir -5.43 -4.69 5.47", "Ir -4.08 -5.47 7.61", "Ir -5.42 -3.13 1.00 held", "Ir -4.07 -3.91 3.21 held", "Ir -2.71 -4.69 5.43", "Ir -1.31 -0.79 7.63", "Ir -4.07 -5.48 1.00 held", "Ir -2.71 -1.57 3.21 held", "Ir -1.37 -2.34 5.44", "Ir 0.02 -3.13 7.57", "O -1.21 -5.32 9.78", "P -2.41 -4.58 10.34", "O -3.73 -5.49 10.14", "O -2.70 -3.19 9.76", "C -2.18 -4.29 12.09", "C -0.97 -3.37 12.35", "C -0.98 -2.90 13.80", "C 0.15 -1.96 14.18", "C 0.05 -1.51 15.63", "C 1.17 -0.58 16.09", "C 1.03 -0.17 17.55", "C 2.15 0.75 18.04", "C 1.99 1.15 19.50", "C 3.11 2.05 20.01", "C 2.94 2.47 21.47", "C 4.07 3.36 21.98", "H -3.50 -1.78 10.12", "H -3.11 -3.81 12.44", "H -2.08 -5.25 12.61", "H -0.99 -2.51 11.66", "H -0.04 -3.93 12.12", "H -0.97 -3.78 14.48", "H -1.95 -2.40 14.01", "H 0.16 -1.08 13.50", "H 1.13 -2.47 14.01", "H 0.03 -2.40 16.29", "H -0.92 -1.01 15.79", "H 1.20 0.32 15.44", "H 2.15 -1.09 15.94", "H 0.99 -1.07 18.18", "H 0.06 0.34 17.69", "H 2.20 1.65 17.40", "H 3.12 0.24 17.90", "H 1.93 0.24 20.13", "H 1.02 1.67 19.63", "H 3.18 2.96 19.38", "H 4.08 1.53 19.89", "H 1.97 3.00 21.58", "H 2.86 1.57 22.11", "H 3.91 3.68 23.02", "H 4.18 4.26 21.36", "H 5.04 2.82 21.94", "O -6.98 -0.93 9.91", "P -6.62 -2.30 10.51", "O -5.42 -2.99 9.88", "O -7.90 -3.25 10.42", "C -6.42 -2.10 12.31", "C -5.26 -1.26 12.84", "C -5.37 -1.00 14.35", "C -4.23 -0.13 14.91", "C -4.35 0.21 16.39", "C -3.21 1.11 16.88", "C -3.33 1.52 18.35", "C -2.19 2.43 18.82", "C -2.32 2.86 20.29", "C -1.19 3.76 20.78", "C -1.35 4.18 22.24", "C -0.20 5.06 22.74", "H -7.63 -4.22 10.29", "H -7.38 -1.67 12.64", "H -6.39 -3.13 12.73", "H -5.22 -0.30 12.30", "H -4.30 -1.76 12.62", "H -5.40 -1.97 14.90", "H -6.33 -0.51 14.57", "H -4.19 0.81 14.33", "H -3.26 -0.64 14.73", "H -4.37 -0.72 17.00", "H -5.32 0.71 16.58", "H -3.17 2.02 16.25", "H -2.24 0.60 16.72", "H -3.36 0.62 18.99", "H -4.29 2.04 18.51", "H -2.15 3.33 18.18", "H -1.22 1.92 18.68", "H -2.37 1.95 20.93", "H -3.29 3.37 20.43", "H -1.14 4.66 20.14", "H -0.22 3.24 20.65", "H -2.31 4.72 22.36", "H -1.43 3.28 22.87", "H -0.37 5.39 23.78", "H -0.09 5.96 22.12", "H 0.75 4.52 22.72"]}, "run_times": ["rev-vdW-DF2 relaxation of a molecule in VASP, with the learned potential PET-MAD-S choosing the steps, 4 runs (43 atoms): 391 to 605 s each on 32 vCPUs (AMD EPYC, Intel Xeon).", "single points of a molecule in VASP, in rev-vdW-DF2, optB88-vdW, BEEF-vdW (43 atoms): 412 s on 32 vCPUs (AMD EPYC).", "single points of a molecule in VASP, in r²SCAN+rVV10 (43 atoms): 683 s on 32 vCPUs (AMD EPYC).", "rev-vdW-DF2 relaxation of a molecule in VASP, with the learned potential PET-MAD-S choosing the steps (2 atoms): 160 s on 8 vCPUs (AMD EPYC).", "single points of a molecule in VASP, in rev-vdW-DF2, optB88-vdW, BEEF-vdW (2 atoms): 206 s on 8 vCPUs (AMD EPYC).", "single points of a molecule in VASP, in r²SCAN+rVV10 (2 atoms): 183 s on 8 vCPUs (AMD EPYC).", "search over packings with the learned potential PET-MAD-S and D3, 12 runs (24 to 58 atoms): 130 to 507 s each on 16 vCPUs (AMD EPYC, Intel Xeon).", "rev-vdW-DF2 relaxation in VASP, with the learned potential PET-MAD-S choosing the steps, 15 runs (54 to 112 atoms): 498 to 17,757 s each on 32 vCPUs (AMD EPYC, Intel Xeon).", "rev-vdW-DF2 relaxation in VASP, with the learned potential PET-MAD-S choosing the steps, 7 runs (12 to 28 atoms): 581 to 2,113 s each on 16 vCPUs (AMD EPYC).", "single points in VASP, in rev-vdW-DF2, optB88-vdW, BEEF-vdW, 4 runs (54 to 112 atoms): 1,923 to 4,189 s each on 32 vCPUs (AMD EPYC, Intel Xeon).", "single points in VASP, in r²SCAN+rVV10, 6 runs (12 to 112 atoms): 1,293 to 12,976 s each on 32 vCPUs (AMD EPYC, Intel Xeon).", "single points in VASP, in rev-vdW-DF2, with spin, 3 runs (54 to 112 atoms): 729 to 1,984 s each on 32 vCPUs (AMD EPYC).", "single points in VASP, in rev-vdW-DF2, optB88-vdW, BEEF-vdW, 4 runs (12 to 28 atoms): 1,481 to 3,554 s each on 16 vCPUs (AMD EPYC).", "search over packings with the learned potential PET-MAD-S and D3, 6 runs (52 to 112 atoms): 303 to 1,147 s each on 32 vCPUs (AMD EPYC)."]}